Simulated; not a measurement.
{"material": "Pmn2₁ AgCd₂GaS₄(100) on Fm-3m LiI(100)", "family": "junctions of semiconductors and insulators", "design": {"substrate": "LiI", "film": "AgCd2GaS4", "fit": 1}, "method": "One abrupt interface between two stoichiometric slabs in vacuum, at 0 K, with the film strained to the substrate. Indices are on the axes of each space group's standard setting. Each crystal was relaxed beforehand in r²SCAN+rVV10 in VASP. The learned potential PET-MAD ranked its faces and endings, and with D3 chose the arrangement, and but for magnetic metals and some other magnets set the film's thinning and inner displacements and each slab's far face, which DFT holds as they are. r²SCAN+rVV10 in our DFT code (PAW, 480 eV, dipole correction) relaxed up to 6 Å on each side of the interface, and the same atoms of each slab alone, for up to three pairs of endings. The values are those of the pair with the highest work of separation less the cost of its two cuts, which is the potential's less what the bare slabs gain in DFT. Band edges are those of the unstrained bulk crystals in HSE06, plus any spin–orbit shift from r²SCAN in VASP, lined up by the atoms' potentials in each slab's middle, and followed to the interface along any field there.", "check_against_measurements": {"summary": "The valence offsets were compared with published measurements on 103 pairs, whatever face was measured, and the conduction offsets on 40, many of them derived from measured gaps. They were 0.91 and 0.93 eV off (root mean square). Half of the valence offsets were within 0.38 eV, but 19 missed by over 1 eV, and the worst by 3.9 eV. Sorted afterwards, those with a face that is said to be made neutral by a partly filled plane, or with a warning of a field, did no better than predicting no change, and those with a gap of over 6 eV were about 1.2 eV off. The work and the dipole are unchecked. About a fifth of the library was added after this comparison: most of its magnets, ordered alloys and semimetals, every crystal of over 24 atoms, and those with Pr, Nd or a noble gas.", "properties": {"valence offset": {"bar": "missed, with a mean error in a change of 0.92 eV, against a bar of 0.35 and 1.76 for predicting no change", "least_change_taken_as_resolved": "0.95 eV"}, "conduction offset": {"bar": "missed, with a mean error in a change of 0.70 eV, against a bar of 0.35 and 1.42 for predicting no change", "least_change_taken_as_resolved": "0.95 eV"}}}, "known_limit": "Our DFT code often warns that a k-mesh, which is shifted off Γ, lacks the crystal's symmetry. For 107 bulk crystals with that warning, the HSE06 gaps were within 0.1 eV of VASP's. Its effect on the slabs is untested.", "warnings": ["Nothing tests how far the two crystals would react in time, or whether this interface could be grown. Other faces, endings or oxygen contents can give very different values."], "caution": "Some of these results are doubtful; see the notes after them.", "substrate": {"formula": "LiI", "space_group": "Fm-3m", "lattice_lengths_A": [5.97, 5.97, 5.97], "face": "(100)", "cells_in_the_ending": 1, "outer_planes_before_relaxing": "LiI, LiI at 3.0 Å", "on_the_relaxed_bare_face": "each element's outermost atom lies at a depth of 0.0 Å for I and 0.3 Å for Li", "hse06_gap_eV": 4.96, "r2scan_rvv10_gap_without_spin_orbit_coupling_eV": 4.96, "spin_orbit_coupling_included": true, "bare_ionisation_energy_eV": 6.12, "bare_electron_affinity_eV": 1.16}, "film": {"formula": "AgCd2GaS4", "space_group": "Pmn2_1", "lattice_lengths_A": [8.135, 6.902, 6.609], "face": "(100)", "cells_in_the_ending": 1, "outer_planes_before_relaxing": "Cd₂S₂, AgGaS₂ at 2.2 Å", "on_the_relaxed_bare_face": "each element's outermost atom lies at a depth of 0.0 Å for S, 0.8 Å for Cd, 2.4 Å for Ag and 2.5 Å for Ga", "note": "The lattice lengths are the unstrained crystal's, and the bare levels the strained film's.", "hse06_gap_eV": 2.23, "r2scan_rvv10_gap_without_spin_orbit_coupling_eV": 1.56, "spin_orbit_coupling_included": true, "bare_ionisation_energy_eV": 6.53, "bare_electron_affinity_eV": 4.3}, "fit": "2 cells of AgCd₂GaS₄(100) on 5 of LiI(100), with [011] along [01-3], in 89.1 Å² and 166 atoms; the film is strained by +1.0% and −3.3% in the plane and +1.6% along its normal", "values": {"valence_offset_eV": 0.49, "conduction_offset_eV": -2.25, "work_of_separation_J_per_m2": 0.26, "shortest_distance_across_A": 2.39, "interface_dipole_eV": 0.89, "alignment": "straddling (type I), with the lower conduction edge in AgCd₂GaS₄ and the higher valence edge in AgCd₂GaS₄"}, "standard_errors": {}, "definitions": {"valence_offset_eV": "The film's valence edge less the substrate's.", "conduction_offset_eV": "The film's conduction edge less the substrate's.", "work_of_separation_J_per_m2": "The energy to part the interface into two relaxed slabs, with the film still strained.", "shortest_distance_across_A": "The shortest distance between an atom of the substrate and one of the film.", "interface_dipole_eV": "How far joining raises the film's levels against the substrate's, from where a common vacuum level puts them."}, "search": ["the learned potential PET-MAD, with D3's dispersion, relaxed 32 placings of 2 pairs of endings, and has a work of separation of 0.27 J/m² for this one", "LiI ends, before relaxing and in one cell of its face, in LiI, LiI at 3.0 Å", "AgCd₂GaS₄ ends, before relaxing and in one cell of its face, in Cd₂S₂, AgGaS₂ at 2.2 Å"], "other_endings": ["in the same DFT with AgCd₂GaS₄ ending in AgGaS₂, Cd₂S₂ at 2.0 Å, which ranks 0.04 J/m² behind: valence offset −0.12 eV, conduction offset −2.86 eV, dipole +0.35 eV and work of separation 0.22 J/m², with a bare ionisation energy of 6.59 eV for AgCd₂GaS₄ and S–Li nearest across (its joined cell's furthest atom, of I, moved 0.89 Å)"], "bonding": "shortest distance across 2.39 Å (S–Li, the film's atom first); contacts within 1.17 times their covalent radii and 0.7 Å of both atoms' shortest: S–Li 3.4 per nm² at 2.39–2.47 Å, Cd–I 4.5 per nm² at 2.96–3.14 Å", "structure": {"cell_A": [[4.222, 8.443, 0.0], [-8.443, 4.222, 0.0], [0.0, 0.0, 57.6]], "symbols": "Li I Li I Li I Li I Li I Li I Li I Li I Li I Li I Li I Li I Li I Li I Li I Li I Li I Li I Li I Li I Li I Li I Li I Li I Li I Li I Li I Li I Li I Li I Li I Li I Li I Li I Li I Ag Ga S S S Cd Cd S Ag Ga S S S Cd Cd S Ag Ga S S S Cd Cd S Ag Ga S S S Cd Cd S Ag Ga S S S Cd Cd S Ag Ga S S S Cd Cd S Ag Ga S S S Cd Cd S Ag Ga S S S Cd Cd S Ag Ga S S S Cd Cd S Ag Ga S S S Cd Cd S Ag Ga S S S Cd Cd S Ag Ga S S S Cd Cd S", "substrate_atoms": 70, "positions_from_the_learned_potential_A": [[-4.22, 4.22, 7.1], [-2.11, 6.33, 6.83], [-2.1, 6.34, 9.76], [-4.22, 4.22, 9.89], [-4.22, 4.22, 12.81], [-2.11, 6.33, 12.81], [-2.11, 6.33, 15.8], [-4.22, 4.22, 15.8], [-4.22, 4.22, 18.78], [-2.11, 6.33, 18.78], [-2.06, 6.44, 21.56], [-4.12, 4.23, 21.78], [-4.13, 5.05, 24.51], [-2.73, 7.39, 25.4], [-4.22, 8.44, 7.1], [-2.11, 10.55, 6.83], [-2.1, 10.56, 9.76], [-4.22, 8.44, 9.89], [-4.22, 8.44, 12.81], [-2.11, 10.55, 12.81], [-2.11, 10.55, 15.8], [-4.22, 8.44, 15.8], [-4.22, 8.44, 18.78], [-2.11, 10.55, 18.78], [-2.06, 10.49, 21.58], [-4.19, 8.49, 21.72], [-4.85, 9.06, 26.07], [-5.3, 2.65, 25.26], [-8.44, 4.22, 7.1], [-6.33, 6.33, 6.83], [-6.32, 6.34, 9.76], [-4.22, 12.66, 9.89], [-8.44, 4.22, 12.81], [-6.33, 6.33, 12.81], [-6.33, 6.33, 15.8], [0.0, 0.0, 15.8], [-8.44, 4.22, 18.78], [-6.33, 6.33, 18.78], [-6.35, 6.55, 21.72], [-4.21, 12.53, 21.78], [-7.75, 4.07, 24.59], [-6.43, 6.43, 24.46], [0.01, 4.22, 7.1], [2.12, 6.33, 6.83], [2.12, 6.34, 9.76], [0.0, 4.22, 9.89], [0.0, 4.22, 12.81], [2.11, 6.33, 12.81], [2.11, 6.33, 15.8], [0.0, 4.22, 15.8], [0.0, 4.22, 18.78], [2.11, 6.33, 18.78], [2.05, 6.26, 21.66], [-0.1, 4.23, 21.69], [-0.39, 3.57, 25.63], [1.19, 5.86, 25.18], [0.01, 8.44, 7.1], [-2.11, 2.11, 6.83], [-2.1, 2.12, 9.76], [0.0, 8.44, 9.89], [0.0, 8.44, 12.81], [-2.11, 2.11, 12.81], [-2.11, 2.11, 15.8], [0.0, 8.44, 15.8], [0.0, 8.44, 18.78], [-2.11, 2.11, 18.78], [-2.09, 2.07, 21.62], [0.02, 8.46, 21.88], [-0.08, 8.44, 25.69], [-1.66, 1.17, 25.22], [-1.0, 9.08, 50.08], [-4.63, 9.37, 50.06], [-3.11, 7.94, 50.7], [1.76, 5.07, 50.77], [-1.91, 4.58, 48.56], [2.91, 8.72, 48.58], [0.51, 5.43, 48.61], [0.48, 7.96, 48.34], [-4.48, 9.61, 46.36], [-0.55, 8.63, 46.43], [1.58, 4.57, 46.45], [-2.68, 7.8, 46.46], [0.48, 7.97, 44.51], [0.45, 5.44, 44.37], [2.89, 8.75, 44.37], [-1.94, 4.61, 44.23], [-0.6, 8.7, 42.3], [-4.47, 9.79, 42.3], [-3.04, 8.02, 42.3], [1.79, 4.9, 42.3], [-1.94, 4.6, 40.38], [2.89, 8.75, 40.24], [0.45, 5.44, 40.24], [0.48, 7.97, 40.09], [-4.48, 9.7, 38.17], [-0.54, 8.63, 38.17], [1.6, 4.56, 38.17], [-2.69, 7.86, 38.17], [0.48, 7.97, 36.25], [0.45, 5.44, 36.11], [2.89, 8.75, 36.1], [-1.94, 4.61, 35.96], [-0.6, 8.7, 34.04], [-4.47, 9.79, 34.04], [-3.04, 8.02, 34.04], [1.79, 4.9, 34.04], [-1.93, 4.6, 32.11], [2.88, 8.76, 31.97], [0.48, 5.41, 31.95], [0.47, 7.95, 31.86], [-4.44, 9.8, 29.9], [-0.61, 8.67, 29.98], [1.64, 4.56, 29.89], [-2.74, 7.83, 29.88], [0.4, 8.02, 28.08], [0.19, 5.53, 28.08], [2.88, 8.52, 27.97], [-1.82, 4.21, 27.56], [1.11, 2.74, 50.08], [-2.52, 3.04, 50.06], [-1.0, 1.6, 50.7], [-4.57, 2.96, 50.77], [-4.02, 10.91, 48.56], [-3.42, 6.61, 48.58], [-5.82, 3.32, 48.61], [-5.85, 5.85, 48.34], [-2.37, 3.27, 46.36], [-6.88, 6.52, 46.43], [-4.76, 2.46, 46.45], [-0.56, 1.47, 46.46], [-5.85, 5.86, 44.51], [-5.88, 3.33, 44.37], [-3.45, 6.64, 44.37], [-4.06, 10.94, 44.23], [-6.93, 6.59, 42.3], [-2.36, 3.46, 42.3], [-0.93, 1.69, 42.3], [-4.54, 2.79, 42.3], [-4.05, 10.94, 40.38], [-3.44, 6.64, 40.24], [-5.88, 3.33, 40.24], [-5.85, 5.86, 40.09], [-2.37, 3.37, 38.17], [-6.88, 6.52, 38.17], [-4.73, 2.45, 38.17], [-0.58, 1.53, 38.17], [-5.85, 5.86, 36.25], [-5.88, 3.33, 36.11], [-3.45, 6.64, 36.1], [-4.06, 10.94, 35.96], [-6.93, 6.59, 34.04], [-2.36, 3.46, 34.04], [-0.93, 1.69, 34.04], [-4.54, 2.79, 34.04], [-4.05, 10.95, 32.13], [-3.43, 6.64, 31.98], [-5.88, 3.35, 31.99], [-5.85, 5.88, 31.87], [-2.33, 3.38, 29.9], [-6.83, 6.49, 29.91], [-4.74, 2.49, 29.92], [-0.54, 1.48, 29.89], [-5.8, 5.82, 28.02], [-6.15, 3.32, 27.99], [-3.29, 6.14, 28.06], [-4.15, 10.76, 27.58]], "relaxed_positions_A": [[-4.22, 4.22, 7.1], [-2.11, 6.33, 6.83], [-2.1, 6.34, 9.76], [-4.22, 4.22, 9.89], [-4.22, 4.22, 12.81], [-2.11, 6.33, 12.81], [-2.11, 6.33, 15.8], [-4.22, 4.22, 15.8], [-4.22, 4.22, 18.78], [-2.11, 6.33, 18.78], [-2.08, 6.44, 21.59], [-4.12, 4.24, 21.79], [-4.13, 5.05, 24.55], [-2.73, 7.38, 25.39], [-4.22, 8.44, 7.1], [-2.11, 10.55, 6.83], [-2.1, 10.56, 9.76], [-4.22, 8.44, 9.89], [-4.22, 8.44, 12.81], [-2.11, 10.55, 12.81], [-2.11, 10.55, 15.8], [-4.22, 8.44, 15.8], [-4.22, 8.44, 18.78], [-2.11, 10.55, 18.78], [-2.06, 10.49, 21.62], [-4.19, 8.49, 21.71], [-4.86, 9.03, 26.09], [-5.31, 2.65, 25.26], [-8.44, 4.22, 7.1], [-6.33, 6.33, 6.83], [-6.32, 6.34, 9.76], [-4.22, 12.66, 9.89], [-8.44, 4.22, 12.81], [-6.33, 6.33, 12.81], [-6.33, 6.33, 15.8], [0.0, 0.0, 15.8], [-8.44, 4.22, 18.78], [-6.33, 6.33, 18.78], [-6.36, 6.51, 21.74], [-4.2, 12.52, 21.79], [-7.76, 4.05, 24.67], [-6.44, 6.43, 24.47], [0.01, 4.22, 7.1], [2.12, 6.33, 6.83], [2.12, 6.34, 9.76], [0.0, 4.22, 9.89], [0.0, 4.22, 12.81], [2.11, 6.33, 12.81], [2.11, 6.33, 15.8], [0.0, 4.22, 15.8], [0.0, 4.22, 18.78], [2.11, 6.33, 18.78], [2.05, 6.25, 21.71], [-0.1, 4.23, 21.68], [-0.4, 3.56, 25.64], [1.19, 5.86, 25.17], [0.01, 8.44, 7.1], [-2.11, 2.11, 6.83], [-2.1, 2.12, 9.76], [0.0, 8.44, 9.89], [0.0, 8.44, 12.81], [-2.11, 2.11, 12.81], [-2.11, 2.11, 15.8], [0.0, 8.44, 15.8], [0.0, 8.44, 18.78], [-2.11, 2.11, 18.78], [-2.08, 2.05, 21.67], [0.01, 8.45, 21.87], [-0.08, 8.43, 25.71], [-1.68, 1.17, 25.23], [-1.0, 9.09, 50.09], [-4.63, 9.39, 50.07], [-3.11, 7.95, 50.71], [1.76, 5.08, 50.78], [-1.91, 4.6, 48.57], [2.91, 8.74, 48.6], [0.51, 5.45, 48.62], [0.48, 7.98, 48.35], [-4.48, 9.62, 46.37], [-0.55, 8.65, 46.44], [1.58, 4.59, 46.47], [-2.68, 7.82, 46.47], [0.48, 7.99, 44.53], [0.45, 5.46, 44.39], [2.89, 8.77, 44.38], [-1.95, 4.62, 44.24], [-0.6, 8.72, 42.32], [-4.47, 9.81, 42.32], [-3.04, 8.04, 42.32], [1.79, 4.92, 42.32], [-1.94, 4.62, 40.39], [2.89, 8.77, 40.25], [0.45, 5.46, 40.25], [0.48, 7.99, 40.11], [-4.48, 9.72, 38.18], [-0.55, 8.65, 38.19], [1.6, 4.58, 38.18], [-2.69, 7.88, 38.19], [0.48, 7.99, 36.26], [0.45, 5.46, 36.12], [2.89, 8.77, 36.12], [-1.95, 4.62, 35.98], [-0.6, 8.72, 34.05], [-4.47, 9.81, 34.05], [-3.04, 8.04, 34.05], [1.79, 4.92, 34.05], [-1.93, 4.61, 32.12], [2.87, 8.77, 31.99], [0.47, 5.42, 31.97], [0.47, 7.96, 31.86], [-4.43, 9.82, 29.88], [-0.62, 8.68, 30.0], [1.65, 4.56, 29.9], [-2.74, 7.84, 29.89], [0.39, 8.02, 28.09], [0.18, 5.52, 28.12], [2.86, 8.52, 28.01], [-1.83, 4.22, 27.55], [1.11, 2.76, 50.09], [-2.52, 3.06, 50.07], [-1.0, 1.62, 50.71], [-4.57, 2.97, 50.78], [-4.02, 10.93, 48.57], [-3.42, 6.63, 48.6], [-5.82, 3.34, 48.62], [-5.85, 5.87, 48.35], [-2.37, 3.29, 46.37], [-6.88, 6.54, 46.44], [-4.76, 2.48, 46.47], [-0.57, 1.49, 46.47], [-5.85, 5.88, 44.53], [-5.88, 3.35, 44.39], [-3.45, 6.66, 44.38], [-4.06, 10.96, 44.24], [-6.93, 6.6, 42.32], [-2.36, 3.48, 42.32], [-0.93, 1.71, 42.32], [-4.54, 2.81, 42.32], [-4.05, 10.95, 40.39], [-3.44, 6.66, 40.25], [-5.88, 3.35, 40.25], [-5.85, 5.88, 40.11], [-2.37, 3.39, 38.18], [-6.88, 6.54, 38.19], [-4.73, 2.47, 38.18], [-0.58, 1.55, 38.19], [-5.85, 5.88, 36.26], [-5.88, 3.35, 36.12], [-3.45, 6.66, 36.12], [-4.06, 10.96, 35.98], [-6.93, 6.6, 34.05], [-2.36, 3.48, 34.05], [-0.93, 1.71, 34.05], [-4.54, 2.81, 34.05], [-4.05, 10.95, 32.13], [-3.44, 6.65, 32.0], [-5.89, 3.36, 32.01], [-5.85, 5.88, 31.88], [-2.33, 3.38, 29.9], [-6.83, 6.5, 29.93], [-4.74, 2.5, 29.93], [-0.54, 1.49, 29.9], [-5.8, 5.84, 28.03], [-6.15, 3.32, 28.01], [-3.29, 6.14, 28.09], [-4.15, 10.78, 27.55]], "largest_force_eV_per_A": 0.043}, "notes_on_the_results": {"warnings": ["The joined cell has rearranged, moving an atom of Li in LiI by 1.6 Å, and another search could end elsewhere."]}, "run_times": ["structure search with the learned potential PET-MAD and D3 (166 atoms): 305 s on 16 vCPUs (AMD EPYC).", "r²SCAN+rVV10 potentials and edges of a bulk crystal in our DFT code, 2 runs (2 to 16 atoms): 4 to 10 s each on 16 vCPUs (AMD EPYC).", "HSE06 band edges of a bulk crystal in our DFT code, 2 runs (2 to 16 atoms): 6 to 14 s each on 16 vCPUs (AMD EPYC).", "r²SCAN+rVV10 relaxation of a slab in our DFT code, 5 runs (70 to 166 atoms): 42 to 455 s each on 16 vCPUs (AMD EPYC, Intel Xeon).", "r²SCAN+rVV10 single point of a slab in our DFT code, 5 runs (70 to 166 atoms): 21 to 139 s each on 16 vCPUs (AMD EPYC)."]}